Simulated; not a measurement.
{"formula": "CaZnIn3", "space_group": "I4mm", "property": "Bader charges", "method": {"name": "r²SCAN, with Bader's analysis of the density", "program": "our DFT code", "known_error": "In our tests on over 100 crystals, our DFT code's and VASP's mean charges of an element differed by 0.01 e in the median, and by about 0.3 e at most, in perchlorates, where our DFT code's match a calculation with all the electrons."}, "notes": ["Sites are numbered by element in the order of the structure's list, and are given only where an element's atoms differ by 0.05 e or more.", "A Bader charge is not an oxidation state: in a salt it's usually smaller, and in an alloy it also counts how the atoms share the space.", "Our own script averages the atoms' charges, and gives any maximum of the density on a bond between two like atoms of a non-metal or metalloid to those atoms.", "Electrons between the atoms, as in an electride, count as an atom's unless the density has a maximum there."], "structure": {"cell": {"a": 4.515, "c": 12.136}, "sites": [["Ca", "2a", 0, 0, 0], ["Zn", "2a", 0, 0, 0.3977], ["In", "2a", 0, 0, 0.6094], ["In", "4b", 0, 0.5, 0.2678]], "relaxed_in": "r²SCAN", "starting_structure": "a guess, made by putting other elements into another crystal's structure, and relaxing or resizing it with learned potentials"}, "values": {"mean_charges_e": {"Ca": 1.41, "Zn": -0.43, "In": -0.33}, "charges_of_unlike_sites_e": {"In1": -0.59, "In2": -0.2}, "mean_basin_volumes_Å3": {"Ca": 16.5, "Zn": 21.7, "In": 28.5}}, "ground_state": {"method": "r²SCAN", "program": "our DFT code", "energy_above_hull_meV_per_atom": 26, "magnetic_order": "none"}, "run_times": {"this_property": ["Our DFT code, r²SCAN single point with Bader charges (5 atoms, 800 k-points): 17 s on 4 vCPUs (Intel Xeon)."]}}